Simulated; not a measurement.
{"series": "Wet etching by H₂O₂ with H₃O⁺, as an oxidant, with 3 further water molecules: M(OH)₂(H₂O)–PH₂", "what_changes": "the element M", "about": "These values are gathered from the members' own records, and the series may have further members that aren't given here. A pair of members is compared in the methods that have both. The methods disagree on it if two put it in opposite orders, each by more than any stated margin, and it's otherwise too close to tell if one is within that margin. Signs are counted likewise. A percentage is null where the mean size is within the margin. Agreement between methods doesn't show that they're right.", "quantities": [{"quantity": "the free-energy barrier at 25 °C, in kJ/mol, as the largest rise from the separate reactants, their complex or an intermediate", "methods_and_checks": ["Each cluster is a free molecule, whose name gives the bond that breaks after a dash, or as atoms 1 and 2 of its SMILES, and one step's rate isn't a film's etch rate. The functionals' values are def2-TZVPD single points by PySCF 2.15.1, in SMD water unless another continuum is named, on B3LYP-D4's structures, which a learned potential proposed, and with B3LYP-D4's vibrations. Any CCSD(T) is Psi4 1.11's DLPNO, with MP2's correction to the basis limit and ωB97M-V's solvation. The separate reactants are the cluster alone, and the etchant with its waters, each at 1 mol/L but for water, which is pure. Every method's barrier is along the path whose top is the lowest found by ωB97M-V, though it may start from a minimum beside that path, and every method's highest free energy is on that same path, which needn't be the lowest by the other methods. These calculations missed their check against measurements. ωB97M-V's barriers are 13 kJ/mol (17%) off on average for molecules in water, and order 49 of 53 clearly different pairs rightly, but its differences are about as far off as the measured ones are large. Against films' etch rates it's 27 kJ/mol (30%) off for Si, Ge and their compounds, and 44 (54%) too low for metals' oxides. It orders only 24 of 35 clear pairs of films rightly, and wrongly makes nitride faster than silica in dilute HF, and Ge slower than Si in H₂O₂.", "A metal starts with at most four neighbours here, fewer than it has in many solids, and so may react far more easily than its film. Its levels include its uptake of water, which is taken to be fast, so they aren't like for like with a nonmetal's. It can take up only the case's own few waters, which it shares with any second metal, so it may still have too few.", "In our oxidations by peroxides, ωB97M-V is on average 14 kJ/mol (about 12% of the barrier) above CCSD(T) at 100 highest saddles whose O–O is over 1.7 Å, by up to 49, but on average level with it at 292 shorter ones. So a barrier with a long O–O is probably too high, and its choice between two mechanisms with unlike O–O lengths is unreliable.", "The products' complex is the lowest oxidised form that was found, which may lie further steps beyond the last saddle.", "The etchant's parts start together, and the cost of bringing them together from a dilute bath is left out."], "members": [{"member": "Ga(OH)₂(H₂O)–PH₂", "note": "Oxidation in several steps. Its zero leaves out the coming together of H₂O₂ and H₃O⁺ from a dilute bath, whose free energy is +17 kJ/mol by ωB97M-V at 1 mol/L, from three waters round each.", "ωB97M-V": 100.1, "PBE0-D3(BJ)": 88.3, "r²SCAN-D4": 45.4, "LC-ωPBE-D3(BJ)": 117.2, "ωB97M-V in C-PCM": 97.4}, {"member": "In(OH)₂(H₂O)–PH₂", "note": "Oxidation in several steps. Its zero leaves out the coming together of H₂O₂ and H₃O⁺ from a dilute bath, whose free energy is +17 kJ/mol by ωB97M-V at 1 mol/L, from three waters round each.", "ωB97M-V": 109.8, "PBE0-D3(BJ)": 96.6, "r²SCAN-D4": 60.4, "LC-ωPBE-D3(BJ)": 126.1, "ωB97M-V in C-PCM": 105.9}], "agreement": {"margin": 4.0, "all methods": {"on_each_member's_sign": {"agree": 2, "disagree": 0}, "on_each_pair's_order": {"agree": 1, "disagree": 0}}, "PBE0-D3(BJ) against ωB97M-V": {"on_each_member's_sign": {"agree": 2, "disagree": 0}, "on_each_pair's_order": {"agree": 1, "disagree": 0}, "mean_difference": -12.5, "mean_absolute_difference_as_percent_of_the_mean_size": 11.9, "mean_absolute_difference_in_changes_between_members_as_percent_of_their_mean_size": 14.4}, "r²SCAN-D4 against ωB97M-V": {"on_each_member's_sign": {"agree": 2, "disagree": 0}, "on_each_pair's_order": {"agree": 1, "disagree": 0}, "mean_difference": -52.0, "mean_absolute_difference_as_percent_of_the_mean_size": 49.6, "mean_absolute_difference_in_changes_between_members_as_percent_of_their_mean_size": 54.6}, "LC-ωPBE-D3(BJ) against ωB97M-V": {"on_each_member's_sign": {"agree": 2, "disagree": 0}, "on_each_pair's_order": {"agree": 1, "disagree": 0}, "mean_difference": 16.7, "mean_absolute_difference_as_percent_of_the_mean_size": 15.9, "mean_absolute_difference_in_changes_between_members_as_percent_of_their_mean_size": 8.2}, "ωB97M-V in C-PCM against ωB97M-V": {"on_each_member's_sign": {"agree": 2, "disagree": 0}, "on_each_pair's_order": {"agree": 1, "disagree": 0}, "mean_difference": -3.3, "mean_absolute_difference_as_percent_of_the_mean_size": 3.1, "mean_absolute_difference_in_changes_between_members_as_percent_of_their_mean_size": 12.4}}}, {"quantity": "the path's highest free energy above the separate reactants at 25 °C, in kJ/mol", "methods_and_checks": ["Each cluster is a free molecule, whose name gives the bond that breaks after a dash, or as atoms 1 and 2 of its SMILES, and one step's rate isn't a film's etch rate. The functionals' values are def2-TZVPD single points by PySCF 2.15.1, in SMD water unless another continuum is named, on B3LYP-D4's structures, which a learned potential proposed, and with B3LYP-D4's vibrations. Any CCSD(T) is Psi4 1.11's DLPNO, with MP2's correction to the basis limit and ωB97M-V's solvation. The separate reactants are the cluster alone, and the etchant with its waters, each at 1 mol/L but for water, which is pure. Every method's barrier is along the path whose top is the lowest found by ωB97M-V, though it may start from a minimum beside that path, and every method's highest free energy is on that same path, which needn't be the lowest by the other methods. These calculations missed their check against measurements. ωB97M-V's barriers are 13 kJ/mol (17%) off on average for molecules in water, and order 49 of 53 clearly different pairs rightly, but its differences are about as far off as the measured ones are large. Against films' etch rates it's 27 kJ/mol (30%) off for Si, Ge and their compounds, and 44 (54%) too low for metals' oxides. It orders only 24 of 35 clear pairs of films rightly, and wrongly makes nitride faster than silica in dilute HF, and Ge slower than Si in H₂O₂.", "A metal starts with at most four neighbours here, fewer than it has in many solids, and so may react far more easily than its film. Its levels include its uptake of water, which is taken to be fast, so they aren't like for like with a nonmetal's. It can take up only the case's own few waters, which it shares with any second metal, so it may still have too few.", "In our oxidations by peroxides, ωB97M-V is on average 14 kJ/mol (about 12% of the barrier) above CCSD(T) at 100 highest saddles whose O–O is over 1.7 Å, by up to 49, but on average level with it at 292 shorter ones. So a barrier with a long O–O is probably too high, and its choice between two mechanisms with unlike O–O lengths is unreliable.", "The products' complex is the lowest oxidised form that was found, which may lie further steps beyond the last saddle.", "The etchant's parts start together, and the cost of bringing them together from a dilute bath is left out."], "members": [{"member": "Ga(OH)₂(H₂O)–PH₂", "ωB97M-V": 73.7, "PBE0-D3(BJ)": 51.7, "r²SCAN-D4": 8.7, "LC-ωPBE-D3(BJ)": 92.4, "ωB97M-V in C-PCM": 58.4}, {"member": "In(OH)₂(H₂O)–PH₂", "ωB97M-V": 54.8, "PBE0-D3(BJ)": 40.8, "r²SCAN-D4": -3.7, "LC-ωPBE-D3(BJ)": 78.4, "ωB97M-V in C-PCM": 29.9}], "agreement": {"margin": 4.0, "all methods": {"on_each_member's_sign": {"agree": 1, "disagree": 0, "too_close_to_tell": 1}, "on_each_pair's_order": {"agree": 1, "disagree": 0}}, "PBE0-D3(BJ) against ωB97M-V": {"on_each_member's_sign": {"agree": 2, "disagree": 0}, "on_each_pair's_order": {"agree": 1, "disagree": 0}, "mean_difference": -18.0, "mean_absolute_difference_as_percent_of_the_mean_size": 28.0, "mean_absolute_difference_in_changes_between_members_as_percent_of_their_mean_size": 42.3}, "r²SCAN-D4 against ωB97M-V": {"on_each_member's_sign": {"agree": 1, "disagree": 0, "too_close_to_tell": 1}, "on_each_pair's_order": {"agree": 1, "disagree": 0}, "mean_difference": -61.8, "mean_absolute_difference_as_percent_of_the_mean_size": 96.1, "mean_absolute_difference_in_changes_between_members_as_percent_of_their_mean_size": 34.4}, "LC-ωPBE-D3(BJ) against ωB97M-V": {"on_each_member's_sign": {"agree": 2, "disagree": 0}, "on_each_pair's_order": {"agree": 1, "disagree": 0}, "mean_difference": 21.2, "mean_absolute_difference_as_percent_of_the_mean_size": 32.9, "mean_absolute_difference_in_changes_between_members_as_percent_of_their_mean_size": 25.9}, "ωB97M-V in C-PCM against ωB97M-V": {"on_each_member's_sign": {"agree": 2, "disagree": 0}, "on_each_pair's_order": {"agree": 1, "disagree": 0}, "mean_difference": -20.1, "mean_absolute_difference_as_percent_of_the_mean_size": 31.3, "mean_absolute_difference_in_changes_between_members_as_percent_of_their_mean_size": 50.8}}}]}